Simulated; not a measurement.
{"material": "Fm-3m TiN(100) on P-3m1 CaI₂(0001)", "family": "metals on semiconductors and insulators", "design": {"substrate": "CaI2", "film": "TiN", "fit": 1}, "method": "One abrupt interface between two stoichiometric slabs in vacuum, at 0 K, with the film strained to the substrate. Indices are on the axes of each space group's standard setting. Each crystal was relaxed beforehand in r²SCAN+rVV10 in VASP. The learned potential PET-MAD ranked its faces and endings, and with D3 chose the arrangement, and but for magnetic metals and some other magnets set the film's thinning and inner displacements and each slab's far face, which DFT holds as they are. r²SCAN+rVV10 in our DFT code (PAW, 480 eV, dipole correction) relaxed up to 6 Å on each side of the interface, and the same atoms of each slab alone, for up to three pairs of endings. The values are those of the pair with the highest work of separation less the cost of its two cuts, which is the potential's less what the bare slabs gain in DFT. Band edges are those of the unstrained bulk crystals in HSE06, plus any spin–orbit shift from r²SCAN in VASP, lined up by the atoms' potentials in each slab's middle, and followed to the interface along any field there.", "check_against_measurements": {"summary": "The barriers were compared with published measurements on 249 pairs, whatever face was measured and with a pair's two barriers related by its measured gap, and were 0.45 eV off for electrons and 0.53 for holes (root mean square), with the largest misses on wide gaps. Their differences between two substrates under one metal beat predicting none, though for electrons only narrowly without the gaps of over 5 eV, but those between two metals on one substrate didn't: they were 0.44 eV off against 0.38, though 70% of those measured at 0.2 eV or more had the right sign. The works were compared with those of 62 pairs, mostly from liquid drops on ceramics or glass and then raised by 28% (the median by which the solid metals' calculated surface energies exceed their liquids' measured surface tensions), and were 0.76 J/m² too high on average, most of all on nitrides, SiC and diamond, and their differences were worse than predicting none (1.04 against 0.54 J/m²). The dipole is unchecked. Where two metals' barriers were calculated to differ by 0.65 eV or more, the measured difference was typically a third of that, so a ranking of metals is the calculation's, and may not hold in real contacts. The 25 electron barriers that were calculated at 0.6 eV or less, with 1.5 eV or more for holes, were 0.5 eV too low on average. About a fifth of the library was added after this comparison: most of its magnets, ordered alloys and semimetals, every crystal of over 24 atoms, and those with Pr, Nd or a noble gas. Eleven electron barriers with those metals, seven of them Cr's, were then 0.77 eV off, or 0.43 without Cr on BN, which was 2.2 eV too low. Three more were stopped unfinished.", "properties": {"electron barrier": {"bar": "missed, with an error in a change of substrate of 0.63 eV, against a bar of 0.40 and 1.31 for predicting no change", "least_change_taken_as_resolved": "0.65 eV"}, "hole barrier": {"bar": "missed, with an error in a change of substrate of 0.80 eV, against a bar of 0.40 and 1.71 for predicting no change", "least_change_taken_as_resolved": "0.8 eV"}}, "failed": {"a barrier's change between two metals on one substrate": "an error of 0.44 eV, against a bar of 0.40 and 0.38 for predicting no change", "work of separation": "an error in a change of 1.04 J/m², against a bar of 0.45 and 0.54 for predicting no change"}}, "known_limit": "Against measurements of liquid metals on crystals with a gap, this method's works of separation did worse than predicting no change. They are those of ideal, clean faces, and can be many times the measured ones, above all on diamond, SiC and nitrides.", "warnings": ["Nothing tests how far the two crystals would react in time, or whether this interface could be grown. Other faces, endings or oxygen contents can give very different values."], "substrate": {"formula": "CaI2", "space_group": "P-3m1", "lattice_lengths_A": [4.473, 4.473, 6.988], "face": "(0001)", "cells_in_the_ending": 1, "outer_planes_before_relaxing": "I, Ca at 1.8 Å", "on_the_relaxed_bare_face": "each element's outermost atom lies at a depth of 0.0 Å for I and 1.8 Å for Ca", "hse06_gap_eV": 4.28, "r2scan_rvv10_gap_without_spin_orbit_coupling_eV": 3.91, "spin_orbit_coupling_included": true, "bare_ionisation_energy_eV": 6.77, "bare_electron_affinity_eV": 2.49}, "film": {"formula": "TiN", "space_group": "Fm-3m", "lattice_lengths_A": [4.233, 4.233, 4.233], "face": "(100)", "cells_in_the_ending": 1, "outer_planes_before_relaxing": "TiN, TiN at 2.1 Å", "on_the_relaxed_bare_face": "each element's outermost atom lies at a depth of 0.0 Å for N and 0.2 Å for Ti", "note": "The lattice lengths are the unstrained crystal's, and the bare levels the strained film's.", "bare_work_function_eV": 2.84}, "fit": "12 cells of TiN(100) on 6 of CaI₂(0001), with [011] along [11-20], in 103.9 Å² and 198 atoms; the film is strained by +1.8% and −5.0% in the plane and +0.9% along its normal", "values": {"electron_barrier_eV": 0.4, "hole_barrier_eV": 3.87, "work_of_separation_J_per_m2": 0.3, "shortest_distance_across_A": 3.4, "interface_dipole_eV": -0.05}, "standard_errors": {}, "definitions": {"electron_barrier_eV": "The substrate's conduction edge less the Fermi level.", "hole_barrier_eV": "The Fermi level less the substrate's valence edge.", "work_of_separation_J_per_m2": "The energy to part the interface into two relaxed slabs, with the film still strained.", "shortest_distance_across_A": "The shortest distance between an atom of the substrate and one of the film.", "interface_dipole_eV": "How far joining raises the film's levels against the substrate's, from where a common vacuum level puts them."}, "search": ["the learned potential PET-MAD, with D3's dispersion, relaxed 32 placings, and has a work of separation of 0.43 J/m² for this one", "CaI₂ ends, before relaxing and in one cell of its face, in I, Ca at 1.8 Å", "TiN ends, before relaxing and in one cell of its face, in TiN, TiN at 2.1 Å"], "other_endings": [], "bonding": "shortest distance across 3.40 Å (N–I, the film's atom first); contacts within 1.17 times their covalent radii and 0.7 Å of both atoms' shortest: Ti–I 1.9 per nm² at 3.47–3.50 Å", "structure": {"cell_A": [[-8.945, 0.0, 0.0], [2.236, -11.62, 0.0], [0.0, 0.0, 44.8]], "symbols": "I Ca I I Ca I I Ca I I Ca I I Ca I I Ca I I Ca I I Ca I I Ca I I Ca I I Ca I I Ca I I Ca I I Ca I I Ca I I Ca I I Ca I I Ca I Ti N Ti N Ti N Ti N Ti N Ti N Ti N Ti N Ti N Ti N Ti N Ti N Ti N Ti N Ti N Ti N Ti N Ti N Ti N Ti N Ti N Ti N Ti N Ti N Ti N Ti N Ti N Ti N Ti N Ti N Ti N Ti N Ti N Ti N Ti N Ti N Ti N Ti N Ti N Ti N Ti N Ti N Ti N Ti N Ti N Ti N Ti N Ti N Ti N Ti N Ti N Ti N Ti N Ti N Ti N Ti N Ti N Ti N Ti N Ti N Ti N Ti N Ti N Ti N Ti N Ti N Ti N Ti N Ti N Ti N Ti N Ti N", "substrate_atoms": 54, "positions_from_the_learned_potential_A": [[-2.24, -6.46, 6.64], [-4.48, -7.75, 8.41], [-4.47, -5.16, 10.18], [-2.24, -6.46, 13.65], [-4.47, -7.75, 15.43], [-4.47, -5.16, 17.21], [-2.31, -6.5, 20.54], [-4.5, -7.76, 22.35], [-4.48, -5.1, 24.11], [-4.47, -2.58, 6.64], [-6.71, -3.88, 8.41], [-6.71, -1.29, 10.18], [-4.47, -2.58, 13.65], [-6.71, -3.87, 15.43], [-6.71, -1.29, 17.21], [-4.49, -2.58, 20.55], [-6.73, -3.9, 22.23], [-6.79, -1.35, 24.1], [-6.71, -6.46, 6.64], [-0.0, -7.75, 8.41], [-0.0, -5.16, 10.18], [-6.71, -6.46, 13.65], [-0.0, -7.75, 15.43], [-0.0, -5.16, 17.21], [-6.67, -6.49, 20.54], [-0.02, -7.77, 22.17], [-0.02, -5.19, 24.02], [-0.0, -2.58, 6.64], [-2.24, -3.88, 8.41], [-2.24, -1.29, 10.18], [-0.0, -2.58, 13.65], [-2.24, -3.87, 15.43], [-2.24, -1.29, 17.21], [-0.0, -2.61, 20.48], [-2.24, -3.9, 22.21], [-2.17, -1.36, 24.08], [-0.0, -10.33, 6.64], [-4.48, -0.0, 8.41], [-2.24, -9.04, 10.18], [-0.0, -10.33, 13.65], [-4.47, -0.0, 15.43], [-2.24, -9.04, 17.21], [-0.05, -10.4, 20.52], [-4.48, -0.05, 22.33], [-2.19, -9.06, 24.08], [-4.47, -10.33, 6.64], [-0.0, -0.0, 8.41], [-6.71, -9.04, 10.18], [-4.47, -10.33, 13.65], [0.0, 0.0, 15.43], [-6.71, -9.04, 17.21], [-4.45, -10.33, 20.59], [-0.02, -0.03, 22.21], [-6.82, -9.08, 24.05], [-0.28, -8.99, 37.95], [-1.68, -7.53, 38.16], [-1.68, -7.54, 35.93], [-0.28, -8.99, 35.95], [-0.28, -8.99, 33.84], [-1.68, -7.53, 33.81], [-1.68, -7.53, 31.67], [-0.28, -8.99, 31.72], [-0.28, -8.99, 29.59], [-1.68, -7.54, 29.57], [-1.68, -7.54, 27.57], [-0.28, -8.99, 27.38], [-2.71, -0.27, 37.95], [-1.86, -10.44, 38.16], [-1.87, -10.44, 35.93], [-2.71, -0.27, 35.95], [-2.71, -0.27, 33.84], [-1.87, -10.44, 33.81], [-1.87, -10.44, 31.67], [-2.71, -0.27, 31.72], [-2.71, -0.28, 29.59], [-1.87, -10.44, 29.57], [-1.87, -10.44, 27.57], [-2.71, -0.27, 27.39], [-2.89, -3.18, 37.95], [-4.29, -1.72, 38.16], [-4.29, -1.73, 35.93], [-2.89, -3.18, 35.95], [-2.89, -3.18, 33.84], [-4.29, -1.72, 33.81], [-4.29, -1.73, 31.66], [-2.89, -3.18, 31.72], [-2.9, -3.18, 29.57], [-4.29, -1.73, 29.56], [-4.29, -1.73, 27.56], [-2.89, -3.18, 27.37], [-3.08, -6.08, 37.95], [-4.47, -4.63, 38.16], [-4.48, -4.63, 35.93], [-3.08, -6.08, 35.95], [-3.08, -6.08, 33.84], [-4.48, -4.63, 33.81], [-4.48, -4.63, 31.66], [-3.08, -6.08, 31.72], [-3.08, -6.08, 29.58], [-4.48, -4.63, 29.55], [-4.48, -4.63, 27.52], [-3.07, -6.09, 27.38], [-6.25, -8.99, 37.95], [1.3, -7.53, 38.16], [1.3, -7.54, 35.93], [-6.25, -8.99, 35.95], [-6.25, -8.99, 33.84], [1.3, -7.53, 33.81], [1.3, -7.53, 31.67], [-6.25, -8.99, 31.73], [-6.25, -8.99, 29.6], [1.3, -7.54, 29.57], [1.3, -7.54, 27.57], [-6.24, -8.99, 27.42], [-8.67, -0.27, 37.95], [1.12, -10.44, 38.16], [1.11, -10.44, 35.93], [-8.67, -0.27, 35.95], [-8.67, -0.27, 33.84], [1.12, -10.44, 33.81], [1.11, -10.44, 31.67], [-8.67, -0.28, 31.72], [-8.67, -0.28, 29.58], [1.11, -10.44, 29.57], [1.11, -10.44, 27.57], [-8.67, -0.27, 27.37], [0.09, -3.18, 37.95], [-1.31, -1.72, 38.16], [-1.31, -1.73, 35.93], [0.09, -3.18, 35.95], [0.09, -3.18, 33.84], [-1.31, -1.72, 33.81], [-1.31, -1.73, 31.66], [0.09, -3.18, 31.71], [0.09, -3.17, 29.57], [-1.31, -1.73, 29.56], [-1.32, -1.73, 27.54], [0.09, -3.18, 27.36], [-0.1, -6.08, 37.95], [-1.49, -4.63, 38.16], [-1.5, -4.63, 35.93], [-0.1, -6.08, 35.95], [-0.1, -6.08, 33.84], [-1.49, -4.63, 33.81], [-1.5, -4.63, 31.66], [-0.1, -6.08, 31.72], [-0.1, -6.09, 29.59], [-1.49, -4.63, 29.56], [-1.49, -4.63, 27.56], [-0.1, -6.09, 27.4], [-3.27, -8.99, 37.95], [-4.66, -7.53, 38.16], [-4.67, -7.54, 35.93], [-3.26, -8.99, 35.95], [-3.27, -8.99, 33.84], [-4.66, -7.53, 33.81], [-4.67, -7.54, 31.67], [-3.27, -8.99, 31.73], [-3.27, -8.99, 29.6], [-4.66, -7.54, 29.58], [-4.66, -7.54, 27.58], [-3.27, -8.99, 27.41], [-5.69, -0.27, 37.95], [-4.85, -10.44, 38.16], [-4.85, -10.44, 35.93], [-5.69, -0.27, 35.95], [-5.69, -0.27, 33.84], [-4.85, -10.44, 33.81], [-4.85, -10.44, 31.67], [-5.69, -0.28, 31.72], [-5.69, -0.28, 29.59], [-4.85, -10.44, 29.57], [-4.85, -10.44, 27.58], [-5.68, -0.26, 27.38], [-5.87, -3.18, 37.95], [-7.27, -1.72, 38.16], [-7.27, -1.73, 35.93], [-5.87, -3.18, 35.95], [-5.88, -3.18, 33.84], [-7.27, -1.72, 33.81], [-7.28, -1.73, 31.66], [-5.88, -3.18, 31.71], [-5.88, -3.18, 29.57], [-7.27, -1.73, 29.55], [-7.27, -1.73, 27.53], [-5.87, -3.18, 27.37], [-6.06, -6.08, 37.95], [-7.46, -4.63, 38.16], [-7.46, -4.63, 35.93], [-6.06, -6.08, 35.95], [-6.06, -6.08, 33.84], [-7.46, -4.63, 33.81], [-7.46, -4.63, 31.66], [-6.06, -6.08, 31.72], [-6.06, -6.08, 29.59], [-7.46, -4.63, 29.56], [-7.46, -4.63, 27.55], [-6.07, -6.09, 27.37]], "relaxed_positions_A": [[-2.24, -6.46, 6.64], [-4.48, -7.75, 8.41], [-4.47, -5.16, 10.18], [-2.24, -6.46, 13.65], [-4.47, -7.75, 15.43], [-4.47, -5.16, 17.21], [-2.28, -6.48, 20.56], [-4.49, -7.77, 22.37], [-4.49, -5.15, 24.12], [-4.47, -2.58, 6.64], [-6.71, -3.88, 8.41], [-6.71, -1.29, 10.18], [-4.47, -2.58, 13.65], [-6.71, -3.87, 15.43], [-6.71, -1.29, 17.21], [-4.49, -2.59, 20.58], [-6.72, -3.89, 22.32], [-6.76, -1.33, 24.12], [-6.71, -6.46, 6.64], [-0.0, -7.75, 8.41], [-0.0, -5.16, 10.18], [-6.71, -6.46, 13.65], [0.0, -7.75, 15.43], [0.0, -5.16, 17.21], [-6.69, -6.47, 20.56], [-0.01, -7.77, 22.27], [-0.01, -5.19, 24.06], [-0.0, -2.58, 6.64], [-2.24, -3.88, 8.41], [-2.24, -1.29, 10.18], [0.0, -2.58, 13.65], [-2.24, -3.87, 15.43], [-2.24, -1.29, 17.21], [-0.01, -2.61, 20.55], [-2.24, -3.9, 22.31], [-2.21, -1.35, 24.11], [-0.0, -10.33, 6.64], [-4.48, -0.0, 8.41], [-2.24, -9.04, 10.18], [0.0, -10.33, 13.65], [-4.47, 0.0, 15.43], [-2.24, -9.04, 17.21], [-0.03, -10.38, 20.56], [-4.48, -0.04, 22.38], [-2.21, -9.05, 24.1], [-4.47, -10.33, 6.64], [-0.0, -0.0, 8.41], [-6.71, -9.04, 10.18], [-4.47, -10.33, 13.65], [0.0, 0.0, 15.43], [-6.71, -9.04, 17.21], [-4.46, -10.35, 20.6], [-0.01, -0.03, 22.3], [-6.76, -9.07, 24.06], [-0.28, -8.99, 37.95], [-1.68, -7.54, 38.16], [-1.68, -7.54, 35.93], [-0.28, -8.99, 35.96], [-0.29, -8.99, 33.84], [-1.68, -7.54, 33.81], [-1.68, -7.54, 31.67], [-0.28, -8.99, 31.73], [-0.28, -8.99, 29.61], [-1.68, -7.54, 29.57], [-1.68, -7.54, 27.58], [-0.28, -8.99, 27.39], [-2.71, -0.28, 37.95], [-1.87, -10.44, 38.16], [-1.87, -10.44, 35.93], [-2.71, -0.28, 35.96], [-2.71, -0.27, 33.84], [-1.87, -10.44, 33.81], [-1.87, -10.44, 31.67], [-2.71, -0.28, 31.73], [-2.71, -0.27, 29.6], [-1.87, -10.44, 29.57], [-1.87, -10.44, 27.58], [-2.71, -0.27, 27.41], [-2.89, -3.18, 37.95], [-4.29, -1.73, 38.16], [-4.29, -1.73, 35.93], [-2.89, -3.18, 35.96], [-2.89, -3.18, 33.84], [-4.29, -1.73, 33.81], [-4.29, -1.73, 31.66], [-2.89, -3.18, 31.73], [-2.9, -3.18, 29.6], [-4.29, -1.73, 29.56], [-4.29, -1.73, 27.58], [-2.89, -3.18, 27.39], [-3.08, -6.09, 37.95], [-4.47, -4.63, 38.16], [-4.48, -4.63, 35.93], [-3.08, -6.09, 35.96], [-3.08, -6.08, 33.84], [-4.48, -4.63, 33.81], [-4.48, -4.63, 31.66], [-3.08, -6.08, 31.73], [-3.08, -6.08, 29.6], [-4.48, -4.63, 29.56], [-4.48, -4.64, 27.56], [-3.08, -6.09, 27.4], [-6.25, -8.99, 37.95], [1.3, -7.54, 38.16], [1.3, -7.54, 35.93], [-6.25, -8.99, 35.96], [-6.25, -8.99, 33.84], [1.3, -7.54, 33.81], [1.3, -7.54, 31.67], [-6.25, -8.99, 31.73], [-6.25, -8.99, 29.61], [1.3, -7.54, 29.57], [1.3, -7.54, 27.59], [-6.24, -8.99, 27.43], [-8.67, -0.28, 37.95], [1.12, -10.44, 38.16], [1.11, -10.44, 35.93], [-8.67, -0.28, 35.96], [-8.67, -0.27, 33.84], [1.11, -10.44, 33.81], [1.11, -10.44, 31.66], [-8.67, -0.28, 31.73], [-8.67, -0.28, 29.6], [1.11, -10.44, 29.57], [1.11, -10.44, 27.58], [-8.67, -0.27, 27.39], [0.09, -3.18, 37.95], [-1.31, -1.73, 38.16], [-1.31, -1.73, 35.93], [0.09, -3.18, 35.96], [0.09, -3.18, 33.84], [-1.31, -1.73, 33.81], [-1.31, -1.73, 31.66], [0.09, -3.18, 31.73], [0.09, -3.18, 29.6], [-1.31, -1.73, 29.56], [-1.31, -1.73, 27.57], [0.09, -3.18, 27.39], [-0.1, -6.09, 37.95], [-1.49, -4.63, 38.16], [-1.5, -4.63, 35.93], [-0.1, -6.09, 35.96], [-0.1, -6.08, 33.84], [-1.49, -4.63, 33.81], [-1.5, -4.63, 31.66], [-0.1, -6.08, 31.73], [-0.1, -6.09, 29.61], [-1.5, -4.63, 29.56], [-1.5, -4.63, 27.58], [-0.1, -6.09, 27.42], [-3.27, -8.99, 37.95], [-4.66, -7.54, 38.16], [-4.67, -7.54, 35.93], [-3.27, -8.99, 35.96], [-3.27, -8.99, 33.84], [-4.66, -7.54, 33.81], [-4.66, -7.54, 31.67], [-3.27, -8.99, 31.73], [-3.27, -8.99, 29.61], [-4.66, -7.54, 29.57], [-4.67, -7.54, 27.59], [-3.27, -8.99, 27.42], [-5.69, -0.28, 37.95], [-4.85, -10.44, 38.16], [-4.85, -10.44, 35.93], [-5.69, -0.28, 35.96], [-5.69, -0.27, 33.84], [-4.85, -10.44, 33.81], [-4.85, -10.44, 31.67], [-5.69, -0.28, 31.73], [-5.69, -0.28, 29.6], [-4.85, -10.44, 29.57], [-4.85, -10.44, 27.59], [-5.68, -0.27, 27.4], [-5.87, -3.18, 37.95], [-7.27, -1.73, 38.16], [-7.27, -1.73, 35.93], [-5.87, -3.18, 35.96], [-5.88, -3.18, 33.84], [-7.27, -1.73, 33.81], [-7.27, -1.73, 31.66], [-5.88, -3.18, 31.73], [-5.88, -3.18, 29.59], [-7.27, -1.73, 29.56], [-7.27, -1.73, 27.56], [-5.88, -3.18, 27.39], [-6.06, -6.09, 37.95], [-7.46, -4.63, 38.16], [-7.46, -4.63, 35.93], [-6.06, -6.09, 35.96], [-6.06, -6.08, 33.84], [-7.46, -4.63, 33.81], [-7.46, -4.63, 31.66], [-6.06, -6.08, 31.73], [-6.06, -6.08, 29.61], [-7.46, -4.63, 29.56], [-7.46, -4.63, 27.58], [-6.07, -6.09, 27.39]], "largest_force_eV_per_A": 0.013}, "run_times": ["structure search with the learned potential PET-MAD and D3 (198 atoms): 190 s on 16 vCPUs (AMD EPYC).", "r²SCAN+rVV10 potentials and edges of a bulk crystal in our DFT code (3 atoms): 3 s on 16 vCPUs (AMD EPYC).", "HSE06 band edges of a bulk crystal in our DFT code (3 atoms): 5 s on 16 vCPUs (AMD EPYC).", "r²SCAN+rVV10 relaxation of a slab in our DFT code, 3 runs (54 to 198 atoms): 30 to 1,524 s each on 16 vCPUs (AMD EPYC).", "r²SCAN+rVV10 single point of a slab in our DFT code (198 atoms): 610 s on 60 vCPUs (Intel Xeon).", "r²SCAN+rVV10 single point of a slab in our DFT code, 2 runs (54 to 144 atoms): 50 to 168 s each on 16 vCPUs (AMD EPYC)."]}